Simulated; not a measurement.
{"formula": "BaPdGa4", "space_group": "Pmma", "property": "plasma frequency and Fermi velocity", "method": {"name": "r²SCAN", "program": "The DFT code and BoltzTraP2 26.3.1", "known_error": "In our tests on 28 metals, its plasma frequencies missed the measured ones by 13% in the median and were mostly too high, most of all in the magnets Fe and FeSn, at 1.7 and 2.6 times the measured."}, "notes": ["BoltzTraP2 interpolated the bands from 366 irreducible k-points. The sums over the Fermi surface are at 300 K, without spin–orbit coupling. The plasma frequency is Drude's, unscreened. All electrons are taken to have one mean free path λ, which isn't calculated. Correlations that make electrons heavier are left out."], "values": {"plasma_frequency_eV": 4.35, "rms_fermi_velocity_1e5_m_per_s": 7.37, "resistivity_times_mean_free_path_1e-16_ohm_m2": 20.0, "lowest_plasma_frequency_eV": 3.89, "highest_plasma_frequency_eV": 4.81, "resistivity_times_mean_free_path_along_best_axis_1e-16_ohm_m2": 17.2, "resistivity_times_mean_free_path_along_worst_axis_1e-16_ohm_m2": 22.7}, "structure": {"cell": {"a": 7.889, "b": 4.145, "c": 7.958}, "sites": [["Ba", "2e", 0.25, 0, 0.4016], ["Pd", "2e", 0.25, 0, 0.8282], ["Ga", "2a", 0, 0, 0], ["Ga", "2f", 0.25, 0.5, 0.063], ["Ga", "4j", 0.0615, 0.5, 0.7415]], "relaxed_in": "r²SCAN", "starting_structure": "a guess, made by putting other elements into a known structure and scaling its cell"}, "ground_state": {"method": "r²SCAN", "program": "dft", "energy_above_hull_meV_per_atom": 96, "magnetic_order": "none"}, "notes_on_the_results": {"notes": ["The plasma frequency is 4.81 eV along b, 4.30 along a and 3.89 along c, with a root mean square of 4.35. On their own k-mesh, these sums have 0.29 states per eV and atom at the Fermi level.", "The resistivity times λ is 17.2 × 10⁻¹⁶ Ω m² along b, 20.9 along a and 22.7 along c, with a harmonic mean of 20.0."]}, "run_times": {"this_property": ["r²SCAN single point with band energies, 5 runs (12 atoms, 192 k-points): from 8 s (bands at 63 k-points) to 18 s (bands at 320 k-points) on 16 vCPUs (AMD EPYC), summing to 64 s.", "BoltzTraP2, band interpolation and Boltzmann transport, 3 runs (12 atoms): from 7 s (6 bands, 63 irreducible k-points) to 10 s (7 bands, 144 irreducible k-points) on 4 vCPUs (AMD EPYC), summing to 25 s.", "Together these used 19 vCPU-minutes."]}}